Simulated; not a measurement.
{"formula": "La6NiGe2S14", "space_group": "P3", "property": "magnetic ground state among collinear orders", "method": {"name": "r²SCAN", "program": "dft", "known_error": "On insulators without a U in our tests, it told rightly whether a magnet has a net moment or is an antiferromagnet in 124 of 135, missed measured ordered moments by 0.4 μB on average, and gave an order to 9 of 22 that really have none. Its competing phases and elements may have used one too. Put on one zero, their energies agreed within 0.13 meV per atom in nine of ten, but about one magnetic run in fifty ended in another state."}, "notes": ["The moments are spins alone, and a site's is that within a sphere whose radius is about 0.4 of its atom's shortest bond.", "A label such as S3 counts that element's sites, in the structure's order."], "caution": "Some of these results are doubtful; see the notes after them.", "values": {"magnetic_order": "ferromagnetic", "kind_of_order_is_decided_in_this_method": false, "net_moment_μB_per_formula_unit": 2.0, "magnetisation_T": 0.043, "site_moments_μB": {"Ni": 1.45, "S3": 0.06, "S5": 0.06}, "list_of_orders": [{"order": "spins opposed in all of the Ni–Ni pairs at 5.85 Å and 2/3 at 10.34 Å", "energy_meV_per_magnetic_atom": -0.6}, {"order": "spins opposed in none of the Ni–Ni pairs at 5.85 Å and 2/3 at 10.34 Å", "energy_meV_per_magnetic_atom": -0.4}, {"order": "spins opposed in all of the Ni–Ni pairs at 5.85 Å and none at 10.34 Å", "energy_meV_per_magnetic_atom": -0.4}, {"order": "parallel spins", "energy_meV_per_magnetic_atom": 0}]}, "structure": {"cell": {"a": 10.337, "c": 5.851}, "sites": [["La", "3d", 0.1253, 0.3553, 0], ["La", "3d", 0.3545, 0.2277, 0.5008], ["Ni", "1a", 0, 0, 0.2329], ["Ge", "1b", "1/3", "2/3", 0.5802], ["Ge", "1c", "2/3", "1/3", 0.0862], ["S", "1b", "1/3", "2/3", 0.2082], ["S", "1c", "2/3", "1/3", 0.7137], ["S", "3d", 0.0857, 0.2374, 0.4669], ["S", "3d", 0.1074, 0.5869, 0.7278], ["S", "3d", 0.2378, 0.155, 0.0029], ["S", "3d", 0.5226, 0.1071, 0.2328]], "relaxed_in": "r²SCAN", "starting_structure": "a guess, made by putting other elements into another crystal's structure, and relaxing or resizing it with learned potentials"}, "ground_state": {"method": "r²SCAN", "program": "dft", "energy_above_hull_meV_per_atom": 0}, "notes_on_the_results": {"notes": ["By their coarse meshes of k-points, the list's energies can be several meV off.", "The lowest orders that were compared lie within 1 meV per magnetic atom of each other, so in this method the crystal would order only below about 10 K, if at all, unless other pairs of spins couple more strongly.", "The magnetic order is undecided, since the lowest states are too close to rank with confidence. One of them has opposed spins and no net moment, and the values are for another.", "No state is clearly lower than this one, of those found from five collinear starts. The list's distances and energies, per Ni, are from rougher runs with fewer k-points, on the structure relaxed from parallel spins. With the full k-points, and relaxed only where that promised a gain, the best other state lies 0.4 meV per Ni lower. That is so slight that parallel spins are shown by convention. The gap depends on the order: in r²SCAN and on the same k-points, another state, with opposed spins and no net moment, has a gap that is 0.11 eV wider. The list leaves out the state without moments, which lies at +1148.", "Without a U, the gap in r²SCAN of a compound with moments on an open d shell can be several times too narrow."]}}